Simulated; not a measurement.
{"film": "amorphous In–Zn oxide (In:Zn = 2:1)", "defect": "an oxygen vacancy", "series": "Oxygen vacancies in amorphous In–Zn oxide (In:Zn = 2:1), from site to site", "method": "Plane-wave PAW DFT in our DFT code, at the one k-point (¼, ¼, ¼) and at the film's own fixed lattice. r²SCAN found the structures, with the middle of a smooth cutoff at 330 eV in the searches and then at 540 eV. HSE06, DD-PBE0 and HISS are single points at those structures, at 510 eV. DD-PBE0 has 1/ε∞ = 0.246 of exact exchange, by the film's calculated ε∞, and HISS is a double range-separated hybrid. An even number of electrons was relaxed without spin, and then tested for a lower magnetic state in r²SCAN, but in the hybrids only at saddles with a narrow gap. \"HSE06, relaxed\" is no single point, but has each structure converged again in HSE06. At each charge DFT relaxed starting structures about the site, and for a full shell that stayed there a learned potential proposed more. The lowest form at the site was taken, which needn't be the lowest in the cell. Where hops were searched, it then settled, step by step, into any lower minimum that it reaches with its electrons kept, either over less than 0.2 eV or, if that minimum is no hop away, by a way no higher than its lowest hop. Values are for the settled form unless they say otherwise. A vacancy lies at that O site of the perfect film which is left over when all O are matched to those by the least movement, so it can move while trapped electrons stay on some of the same metals. An ionised one often settles at another site, and its main level then includes that move. Annealing, which wasn't done, would let an ionised one find lower sites and the glass close up further about it, and so raise its levels. A hop moves an O or H by over 1.5 Å to another site, or changes what an H is bonded to. It keeps any trapped electrons at every minimum and saddle on its way, and in r²SCAN has a barrier back of at least 0.15 eV. Its barrier is r²SCAN's highest saddle over the start, with no zero-point energy or correction for images. Where it has several, those within 0.1 eV of that one were tested too, and some lower ones, as where its prefactor is large. Its rate adds the waiting time over any of them that lengthens the wait by a quarter or more in some method. An untested one may still be the slowest. A rate is along that one way, and counts no time in any minimum but the start. A hop's end may fall further. A single hop may be undone, so these aren't the activation energies of diffusion. Climbing-image nudged elastic bands (NEBs) ran towards the likeliest neighbouring minima. A saddle was sought at each hump, and any that converged was relaxed down both sides, until saddles, or NEBs with no hump, joined the two ends, or a few rounds had run. The lowest hops found are given, with each sort of end in turn. Rates are from harmonic transition-state theory with quantum modes and no thermal expansion, times Skodje and Truhlar's tunnelling factor for a parabolic barrier. A prefactor is one saddle's rate divided by exp(−barrier/kT), so it includes the zero-point energy, which the barrier leaves out. Every method's rate has r²SCAN's prefactor, in which any other mode within 15 cm⁻¹ of zero counts as 15. The modes are the whole cell's, at the lower cutoff. Structures and charges are r²SCAN's. In, Ga and Zn count as bonded to O within 2.65, 2.35 and 2.5 Å, and to H within 2.45, 2.2 and 2.25. A bond to O is broken or made if it passes that by 0.15 Å on both sides. Coordinates are in Å from the O, the vacant site, the H or the middle of two H.", "film's_making": "The film is modelled by 8 cubic, periodic and stoichiometric cells of 168 atoms, with no surface and no hydrogen of their own. A learned potential cooled each from a melt, at 30 K/ps from 1,900 to 700 K, at no pressure. Most compositions were cooled more slowly, but those like this one then tend to crystallise. r²SCAN relaxed the cells to zero pressure, though a cube keeps a shear stress of about 1 GPa, and aged them: it put a vacancy (neutral, and +2) or a proton at each O, or a hydride beside each metal atom, relaxed, undid that and relaxed again, and kept any form that was over 0.04 eV lower with no O–O or metal–metal bond. A wider search can still find lower ones. A sputtered or ALD film isn't made so, and its structure may differ.", "known_errors": "At 34 sites r²SCAN's search was repeated with twice the effort and another seed. Of their 50 lowest barriers, 37 stayed within 0.05 eV. The rest moved by a median of 24%, and three several-fold, mostly as the defect began in another form. At the full cutoff and with opposite finite differences, 12 hops' r²SCAN prefactors moved by 0.08 of a decade (root mean square; 20%), but the harmonic approximation itself wasn't tested. Converged again in cells eight times as large, in r²SCAN at the lower cutoff, 61 barriers moved by 0.10 eV (root mean square; 12% of their mean), and most where the defect rearranges the film widely. Nine more had saddles whose filled level lay over r²SCAN's conduction edge or within 0.3 eV of it, and at least four of those ionised. Even with their electrons kept at the defect, the nine fell by 25% on average (17% in HSE06 at those structures), and two by over 75%. At the same structures, 31 r²SCAN barriers differed in VASP by 0.05 eV (root mean square; 6%). Against the RPA at the same structures, 36 barriers of defects with H were on average 12% lower in r²SCAN, and 7 to 8% in HSE06 and DD-PBE0, while HISS's scattered by 12%. For 24 of bare vacancies, the root mean square difference was 5% in HSE06 and DD-PBE0, 10% in r²SCAN and 14% in HISS. ", "lab_check": "We found no measured barrier or rate that is known to be this defect's, so these values are unchecked. Models of films' anneals and transistors' drift that were built on like calculations have missed their tests against measurements.", "cell": {"atoms": "In48 Zn24 O96", "side_Å": 12.98, "film's_density_g/cm³": 6.48}, "site": "cell 5, site 96 (In4), an O that was chosen at random, apart from its cell's others", "charges": [{"charge": "+2", "start": {"vacant_O_site_in_the_perfect_film": {"its_metals_(and_how_many_O_each_has)": "In at 2.11 Å (5 O), In at 2.22 Å (6 O), In at 2.26 Å (6 O), In at 2.26 Å (6 O)", "Bader_charge_e": -1.28, "electron's_potential_energy_over_the_mean_at_O_eV": 0.47}}, "search": "11 relaxations at neighbouring places, 17 NEBs and 12 saddles, after pooling with another search in this cell", "hops": [{"hop": "the vacancy moves", "saddles_on_the_way": 2, "film's_change": {"furthest_move": "O by 1.94 Å", "move_over_0.5_Å": "5 O and 2 In", "bonds_broken": "6 In–O", "bonds_made": "3 In–O"}, "saddle": {"its_unstable_mode_moves_most": "O", "moving_O's_metals": "In at 2.05 Å (5 O), In at 2.15 Å (5 O), In at 2.50 Å (5 O), In at 2.61 Å (6 O)", "atoms_within_3.5_Å_of_the_moving_O_xyz": "O 0.00 0.00 0.00; In 1.51 -0.04 1.38; In -1.04 -1.61 -0.96; O -1.41 0.38 -1.94; In 0.64 0.85 -2.26; In -2.37 1.09 -0.08; O -2.93 -1.11 -0.25; O -0.04 -3.16 0.12; O 3.29 -0.03 0.24; O 1.95 2.08 1.67; O 1.90 2.25 -1.56", "imaginary_wavenumber_cm⁻¹": 87}, "end": {"metals_about_the_emptied_site": "In3Zn"}, "end_over_the_start_eV": {"r²SCAN": 0.15, "HSE06": 0.32, "DD-PBE0": 0.31, "HISS": 0.42, "HSE06, relaxed": 0.28}, "barrier_eV": {"r²SCAN": 0.3, "HSE06": 0.48, "DD-PBE0": 0.47, "HISS": 0.61, "HSE06, relaxed": 0.43}, "barrier's_range_across_methods": {"eV": 0.3, "percent_of_their_mean": 66}, "repeats": [{"method": "Exact exchange with RPA correlation in our DFT code, on r²SCAN's orbitals, with a screening cutoff of 200 eV and at the same k-point and structures. The program warns of so coarse a mesh, but in one InGaZnO₄ cell a 2×2×2 one moved a level and two barriers by under 0.01 eV (about 1% of a barrier).", "barrier_eV": 0.5}], "zero-point_change_eV": -0.05, "rates": {"100 °C": {"prefactor_THz": 48.0, "log10_of_the_rate_per_second": {"r²SCAN": 9.6, "HSE06": 7.2, "DD-PBE0": 7.3, "HISS": 5.5, "HSE06, relaxed": 7.9}, "range_in_decades": 4.1}, "250 °C": {"prefactor_THz": 42.0, "log10_of_the_rate_per_second": {"r²SCAN": 10.7, "HSE06": 9.0, "DD-PBE0": 9.1, "HISS": 7.8, "HSE06, relaxed": 9.5}, "range_in_decades": 2.9}, "400 °C": {"prefactor_THz": 39.0, "log10_of_the_rate_per_second": {"r²SCAN": 11.3, "HSE06": 10.0, "DD-PBE0": 10.0, "HISS": 9.1, "HSE06, relaxed": 10.4}, "range_in_decades": 2.3}}}, {"hop": "the vacancy moves", "saddles_on_the_way": 1, "film's_change": {"furthest_move": "O by 2.44 Å", "move_over_0.5_Å": "2 O", "bonds_broken": "2 In–O and 1 Zn–O", "bonds_made": "2 In–O"}, "saddle": {"its_unstable_mode_moves_most": "O", "moving_O's_metals": "In at 2.09 Å (5 O), In at 2.15 Å (6 O)", "atoms_within_3.5_Å_of_the_moving_O_xyz": "O 0.00 0.00 0.00; In -1.39 0.05 1.57; In 0.76 -2.01 -0.07; O -0.51 -2.00 1.73; In 1.54 1.81 1.59; In -1.70 0.87 -2.18; O -0.74 2.11 1.87; O -0.72 2.46 -1.44; O 1.87 -1.39 -1.85; Zn 1.15 2.40 -2.01; Zn -0.84 3.28 0.28; O 2.22 -2.08 1.55; O 1.99 2.86 -0.22", "imaginary_wavenumber_cm⁻¹": 159}, "end": {"metals_about_the_emptied_site": "In4"}, "end_over_the_start_eV": {"r²SCAN": -0.38, "HSE06": -0.38, "DD-PBE0": -0.38, "HISS": -0.38}, "barrier_eV": {"r²SCAN": 0.49, "HSE06": 0.59, "DD-PBE0": 0.58, "HISS": 0.73, "HSE06, relaxed": 0.56}, "barrier's_range_across_methods": {"eV": 0.24, "percent_of_their_mean": 41}, "zero-point_change_eV": -0.04, "rates": {"100 °C": {"prefactor_THz": 33.0, "log10_of_the_rate_per_second": {"r²SCAN": 6.9, "HSE06": 5.6, "DD-PBE0": 5.7, "HISS": 3.6, "HSE06, relaxed": 5.9}, "range_in_decades": 3.3}, "250 °C": {"prefactor_THz": 29.0, "log10_of_the_rate_per_second": {"r²SCAN": 8.7, "HSE06": 7.8, "DD-PBE0": 7.9, "HISS": 6.4, "HSE06, relaxed": 8.0}, "range_in_decades": 2.3}, "400 °C": {"prefactor_THz": 28.0, "log10_of_the_rate_per_second": {"r²SCAN": 9.8, "HSE06": 9.1, "DD-PBE0": 9.1, "HISS": 7.9, "HSE06, relaxed": 9.2}, "range_in_decades": 1.8}}, "notes": ["At the end, relaxing in HSE06 led to another structure, with a move of 1.1 Å, so that has no value."]}, {"hop": "the vacancy moves", "saddles_on_the_way": 1, "film's_change": {"furthest_move": "O by 2.66 Å", "move_over_0.5_Å": "1 O", "bonds_broken": "2 In–O", "bonds_made": "2 In–O"}, "saddle": {"its_unstable_mode_moves_most": "O", "moving_O's_metals": "In at 2.10 Å (6 O), In at 2.11 Å (5 O), In at 2.32 Å (6 O)", "atoms_within_3.5_Å_of_the_moving_O_xyz": "O 0.00 0.00 0.00; In 1.99 -0.59 -0.34; In -0.10 1.71 1.23; In -2.20 0.01 -0.74; O -1.65 -1.85 0.08; O 2.02 1.37 0.94; O -2.15 1.52 0.87; In -0.60 -2.14 1.84; O 1.02 -1.96 -1.89; Zn -0.84 -2.46 -1.82; O 0.25 1.07 3.30", "imaginary_wavenumber_cm⁻¹": 146}, "end": {"metals_about_the_emptied_site": "In4"}, "end_over_the_start_eV": {"r²SCAN": 0.74, "HSE06": 0.93, "DD-PBE0": 0.92, "HISS": 1.17, "HSE06, relaxed": 0.92}, "barrier_eV": {"r²SCAN": 1.52, "HSE06": 1.61, "DD-PBE0": 1.61, "HISS": 1.77, "HSE06, relaxed": 1.6}, "barrier's_range_across_methods": {"eV": 0.25, "percent_of_their_mean": 15}, "zero-point_change_eV": -0.02, "rates": {"100 °C": {"prefactor_THz": 15.0, "log10_of_the_rate_per_second": {"r²SCAN": -7.4, "HSE06": -8.5, "DD-PBE0": -8.5, "HISS": -10.8, "HSE06, relaxed": -8.5}, "range_in_decades": 3.4}, "250 °C": {"prefactor_THz": 14.0, "log10_of_the_rate_per_second": {"r²SCAN": -1.5, "HSE06": -2.3, "DD-PBE0": -2.3, "HISS": -3.9, "HSE06, relaxed": -2.3}, "range_in_decades": 2.4}, "400 °C": {"prefactor_THz": 14.0, "log10_of_the_rate_per_second": {"r²SCAN": 1.8, "HSE06": 1.1, "DD-PBE0": 1.1, "HISS": -0.1, "HSE06, relaxed": 1.1}, "range_in_decades": 1.9}}}, {"hop": "the vacancy moves", "saddles_on_the_way": 1, "film's_change": {"furthest_move": "O by 3.15 Å", "move_over_0.5_Å": "2 O, 2 Zn and 1 In", "bonds_broken": "1 In–O and 3 Zn–O", "bonds_made": "3 In–O"}, "saddle": {"its_unstable_mode_moves_most": "O", "moving_O's_metals": "In at 2.04 Å (5 O), In at 2.10 Å (5 O), Zn at 2.48 Å (4 O)", "atoms_within_3.5_Å_of_the_moving_O_xyz": "O 0.00 0.00 0.00; In -1.80 -0.07 0.96; In -0.03 1.88 -0.93; Zn -0.06 -2.48 0.07; O -0.96 -1.87 1.75; O 1.04 0.76 -2.43; O 1.73 -2.14 -0.28; O -2.13 1.88 -0.15; In 2.61 -0.75 1.21; In 0.50 1.40 2.80; O -1.53 1.36 2.50; O 1.26 -0.76 2.89; In 2.38 -0.99 -2.04; O 2.45 1.31 2.03", "imaginary_wavenumber_cm⁻¹": 104}, "end": {"metals_about_the_emptied_site": "InZn3"}, "end_over_the_start_eV": {"r²SCAN": 1.22, "HSE06": 1.28, "DD-PBE0": 1.28, "HISS": 1.24, "HSE06, relaxed": 1.29}, "barrier_eV": {"r²SCAN": 1.6, "HSE06": 1.61, "DD-PBE0": 1.6, "HISS": 1.61, "HSE06, relaxed": 1.61}, "barrier's_range_across_methods": {"eV": 0.02, "percent_of_their_mean": 1}, "zero-point_change_eV": 0.02, "rates": {"100 °C": {"prefactor_THz": 5.6, "log10_of_the_rate_per_second": {"r²SCAN": -8.8, "HSE06": -8.9, "DD-PBE0": -8.9, "HISS": -9.1, "HSE06, relaxed": -9.0}, "range_in_decades": 0.2}, "250 °C": {"prefactor_THz": 6.5, "log10_of_the_rate_per_second": {"r²SCAN": -2.6, "HSE06": -2.7, "DD-PBE0": -2.6, "HISS": -2.7, "HSE06, relaxed": -2.7}, "range_in_decades": 0.2}, "400 °C": {"prefactor_THz": 7.0, "log10_of_the_rate_per_second": {"r²SCAN": 0.9, "HSE06": 0.8, "DD-PBE0": 0.8, "HISS": 0.8, "HSE06, relaxed": 0.8}, "range_in_decades": 0.1}}}]}], "note_on_the_runs": "A run of rough relaxations has up to four, with the time of all and the steps of the longest.", "run_times": ["rough r²SCAN relaxations of a search, in our DFT code, 3 runs (167 atoms): 373 to 521 s each on 4 vCPUs (AMD EPYC).", "rough r²SCAN bands, with their saddles and descents, in our DFT code, 17 runs (167 atoms): 69 to 574 s each on 8 vCPUs (AMD EPYC).", "a rough r²SCAN saddle and its descents, in our DFT code (167 atoms): 229 s on 4 vCPUs (AMD EPYC).", "r²SCAN saddle search and single point, in our DFT code, 4 runs (167 atoms): 186 to 476 s each on 8 vCPUs (AMD EPYC, AMD EPYC 9755).", "single points in HSE06, DD-PBE0, HISS, with the search for lower states, in our DFT code, 2 runs (167 atoms): 38 to 41 s each on one H100.", "HSE06 saddle search and single point, in our DFT code (167 atoms): 34 s on one H100.", "r²SCAN relaxation and single point, in our DFT code, 4 runs (167 atoms): 163 to 350 s each on 8 vCPUs (AMD EPYC, AMD EPYC 9755).", "HSE06 relaxation and single point, in our DFT code (167 atoms): 30 s on one H100.", "the whole cell's rough r²SCAN force constants, by finite differences, in our DFT code, 4 runs (167 atoms): 170 to 193 s each on one H200.", "the whole cell's rough r²SCAN force constants, by finite differences, in our DFT code, 2 runs (167 atoms): 177 to 180 s each on one H100.", "single points in HSE06, DD-PBE0, HISS, with the search for lower states, in our DFT code, 6 runs (167 atoms): 37 to 50 s each on one H200.", "HSE06 saddle search and single point, in our DFT code, 3 runs (167 atoms): 28 to 32 s each on one H200.", "HSE06 relaxation and single point, in our DFT code, 3 runs (167 atoms): 19 to 25 s each on one H200.", "single point with r²SCAN, then the RPA, in our DFT code (167 atoms): 95 s on one H200.", "single point with r²SCAN, then the RPA, in our DFT code (167 atoms): 94 s on one H100.", "single points in r²SCAN, HSE06, DD-PBE0, HISS, with the search for lower states, in our DFT code, 2 runs (167 atoms): 41 to 46 s each on one H100."]}